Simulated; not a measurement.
{"material": "P6₃/mmc Ta₂GaC(0001) on P6₃/mmc MoTe₂(0001)", "family": "metals on semiconductors and insulators", "design": {"substrate": "MoTe2", "film": "Ta2GaC", "fit": 1}, "method": "One abrupt interface between two stoichiometric slabs in vacuum, at 0 K, with the film strained to the substrate. Indices are on the axes of each space group's standard setting. Each crystal was relaxed beforehand in r²SCAN+rVV10 in VASP. The learned potential PET-MAD ranked its faces and endings, and with D3 chose the arrangement, and but for magnetic metals and some other magnets set the film's thinning and inner displacements and each slab's far face, which DFT holds as they are. r²SCAN+rVV10 in our DFT code (PAW, 480 eV, dipole correction) relaxed up to 6 Å on each side of the interface, and the same atoms of each slab alone, for up to three pairs of endings. The values are those of the pair with the highest work of separation less the cost of its two cuts, which is the potential's less what the bare slabs gain in DFT. Band edges are those of the unstrained bulk crystals in HSE06, plus any spin–orbit shift from r²SCAN in VASP, lined up by the atoms' potentials in each slab's middle, and followed to the interface along any field there.", "check_against_measurements": {"summary": "The barriers were compared with published measurements on 249 pairs, whatever face was measured and with a pair's two barriers related by its measured gap, and were 0.45 eV off for electrons and 0.53 for holes (root mean square), with the largest misses on wide gaps. Their differences between two substrates under one metal beat predicting none, though for electrons only narrowly without the gaps of over 5 eV, but those between two metals on one substrate didn't: they were 0.44 eV off against 0.38, though 70% of those measured at 0.2 eV or more had the right sign. The works were compared with those of 62 pairs, mostly from liquid drops on ceramics or glass and then raised by 28% (the median by which the solid metals' calculated surface energies exceed their liquids' measured surface tensions), and were 0.76 J/m² too high on average, most of all on nitrides, SiC and diamond, and their differences were worse than predicting none (1.04 against 0.54 J/m²). The dipole is unchecked. Where two metals' barriers were calculated to differ by 0.65 eV or more, the measured difference was typically a third of that, so a ranking of metals is the calculation's, and may not hold in real contacts. The 25 electron barriers that were calculated at 0.6 eV or less, with 1.5 eV or more for holes, were 0.5 eV too low on average. About a fifth of the library was added after this comparison: most of its magnets, ordered alloys and semimetals, every crystal of over 24 atoms, and those with Pr, Nd or a noble gas. Eleven electron barriers with those metals, seven of them Cr's, were then 0.77 eV off, or 0.43 without Cr on BN, which was 2.2 eV too low. Three more were stopped unfinished.", "properties": {"electron barrier": {"bar": "missed, with an error in a change of substrate of 0.63 eV, against a bar of 0.40 and 1.31 for predicting no change", "least_change_taken_as_resolved": "0.65 eV"}, "hole barrier": {"bar": "missed, with an error in a change of substrate of 0.80 eV, against a bar of 0.40 and 1.71 for predicting no change", "least_change_taken_as_resolved": "0.8 eV"}}, "failed": {"a barrier's change between two metals on one substrate": "an error of 0.44 eV, against a bar of 0.40 and 0.38 for predicting no change", "work of separation": "an error in a change of 1.04 J/m², against a bar of 0.45 and 0.54 for predicting no change"}}, "known_limit": "Against measurements of liquid metals on crystals with a gap, this method's works of separation did worse than predicting no change. They are those of ideal, clean faces, and can be many times the measured ones, above all on diamond, SiC and nitrides.", "warnings": ["Nothing tests how far the two crystals would react in time, or whether this interface could be grown. Other faces, endings or oxygen contents can give very different values."], "substrate": {"formula": "MoTe2", "space_group": "P6_3/mmc", "lattice_lengths_A": [3.546, 3.546, 14.239], "face": "(0001)", "cells_in_the_ending": 1, "outer_planes_before_relaxing": "Te, Mo at 1.8 Å", "on_the_relaxed_bare_face": "each element's outermost atom lies at a depth of 0.0 Å for Te and 1.8 Å for Mo", "hse06_gap_eV": 1.21, "r2scan_rvv10_gap_without_spin_orbit_coupling_eV": 0.9, "spin_orbit_coupling_included": true, "bare_ionisation_energy_eV": 5.14, "bare_electron_affinity_eV": 3.93}, "film": {"formula": "Ta2GaC", "space_group": "P6_3/mmc", "lattice_lengths_A": [3.097, 3.097, 13.534], "face": "(0001)", "cells_in_the_ending": 1, "outer_planes_before_relaxing": "Ta, C at 1.2 Å, Ta at 2.5 Å", "on_the_relaxed_bare_face": "each element's outermost atom lies at a depth of 0.0 Å for Ta, 1.2 Å for C and 4.6 Å for Ga", "note": "The lattice lengths are the unstrained crystal's, and the bare levels the strained film's.", "bare_work_function_eV": 5.12}, "fit": "4 cells of Ta₂GaC(0001) on 3 of MoTe₂(0001), with [2-1-10] along [1-100], in 32.7 Å² and 68 atoms; the film is strained by −0.8% and −0.8% in the plane and +0.8% along its normal", "values": {"electron_barrier_eV": 0.45, "hole_barrier_eV": 0.76, "work_of_separation_J_per_m2": 1.66, "shortest_distance_across_A": 2.84, "interface_dipole_eV": 0.73}, "standard_errors": {}, "definitions": {"electron_barrier_eV": "The substrate's conduction edge less the Fermi level.", "hole_barrier_eV": "The Fermi level less the substrate's valence edge.", "work_of_separation_J_per_m2": "The energy to part the interface into two relaxed slabs, with the film still strained.", "shortest_distance_across_A": "The shortest distance between an atom of the substrate and one of the film.", "interface_dipole_eV": "How far joining raises the film's levels against the substrate's, from where a common vacuum level puts them."}, "search": ["the learned potential PET-MAD, with D3's dispersion, relaxed 32 placings of 2 pairs of endings, and has a work of separation of 2.04 J/m² for this one", "MoTe₂ ends, before relaxing and in one cell of its face, in Te, Mo at 1.8 Å", "Ta₂GaC ends, before relaxing and in one cell of its face, in Ta, C at 1.2 Å, Ta at 2.5 Å"], "other_endings": ["in the same DFT with Ta₂GaC ending in Ga, Ta at 2.1 Å, which ranks 1.04 J/m² behind: electron barrier 0.48 eV, hole barrier 0.73 eV, dipole +0.08 eV and work of separation 0.74 J/m², with a bare work function of 4.49 eV for Ta₂GaC and Ga–Te nearest across (its joined cell's furthest atom, of Mo, moved 0.34 Å)"], "bonding": "shortest distance across 2.84 Å (Ta–Te, the film's atom first); contacts within 1.17 times their covalent radii and 0.7 Å of both atoms' shortest: Ta–Te 21.4 per nm² at 2.84–2.98 Å", "structure": {"cell_A": [[0.0, 6.142, 0.0], [-5.319, -3.071, 0.0], [0.0, 0.0, 51.84]], "symbols": "Te Mo Te Te Mo Te Te Mo Te Te Mo Te Te Mo Te Te Mo Te Te Mo Te Te Mo Te Te Mo Te Te Mo Te Te Mo Te Te Mo Te Ga Ta C Ta Ga Ta C Ta Ga Ta C Ta Ga Ta C Ta Ga Ta C Ta Ga Ta C Ta Ga Ta C Ta Ga Ta C Ta", "substrate_atoms": 36, "positions_from_the_learned_potential_A": [[-1.78, 1.02, 6.51], [-3.55, 2.05, 8.3], [-1.78, 1.02, 10.1], [-3.55, 2.05, 13.58], [-1.77, 1.02, 15.37], [-3.55, 2.05, 17.17], [-1.77, 1.02, 20.7], [-3.55, 2.05, 22.49], [-1.77, 1.02, 24.29], [-3.55, 2.03, 27.92], [-1.58, 0.88, 29.55], [-3.55, 2.03, 31.07], [-3.55, -2.05, 6.51], [-0.01, 2.05, 8.3], [-3.55, -2.05, 10.1], [0.0, 2.05, 13.58], [-3.55, -2.05, 15.37], [0.0, 2.05, 17.17], [-3.55, -2.05, 20.7], [0.0, 2.05, 22.49], [-3.55, -2.05, 24.29], [-0.0, 2.03, 27.7], [-3.54, -1.84, 29.54], [-0.0, 2.03, 31.51], [-0.0, 4.09, 6.51], [-1.78, -1.02, 8.3], [-0.01, 4.09, 10.1], [-1.77, 5.12, 13.58], [0.0, 4.09, 15.37], [-1.77, 5.12, 17.17], [0.0, 4.09, 20.7], [-1.77, 5.12, 22.49], [0.0, 4.09, 24.29], [-1.77, 5.1, 27.7], [-0.21, 3.96, 29.54], [-1.78, 5.1, 31.54], [-1.78, 5.09, 45.33], [-0.89, 3.55, 43.18], [-2.67, 3.55, 41.93], [-1.78, 5.09, 40.66], [-0.89, 3.55, 38.5], [-1.78, 5.09, 36.35], [-2.66, 3.56, 35.08], [-0.88, 3.55, 33.85], [-1.78, 2.02, 45.33], [-0.89, 0.48, 43.18], [-2.67, 0.48, 41.93], [-1.78, 2.02, 40.66], [-0.89, 0.48, 38.5], [-1.78, 2.03, 36.34], [-2.67, 0.48, 35.08], [-0.89, 0.5, 33.85], [-4.43, 3.55, 45.33], [-3.55, 2.02, 43.18], [-0.01, 5.09, 41.93], [-4.44, 3.55, 40.66], [-3.55, 2.02, 38.5], [-4.44, 3.56, 36.34], [-0.01, 5.1, 35.08], [-3.55, 2.02, 33.85], [-4.43, 0.48, 45.33], [-3.55, -1.05, 43.18], [-0.01, 2.02, 41.93], [-4.44, 0.48, 40.66], [-3.55, -1.05, 38.5], [-4.44, 0.48, 36.34], [-0.01, 2.02, 35.11], [-3.56, -1.06, 33.85]], "relaxed_positions_A": [[-1.78, 1.02, 6.51], [-3.55, 2.05, 8.3], [-1.78, 1.02, 10.1], [-3.55, 2.05, 13.58], [-1.77, 1.02, 15.37], [-3.55, 2.05, 17.17], [-1.77, 1.02, 20.7], [-3.55, 2.05, 22.49], [-1.77, 1.02, 24.29], [-3.56, 2.03, 27.93], [-1.55, 0.89, 29.55], [-3.55, 2.02, 31.05], [-3.55, -2.05, 6.51], [-0.01, 2.05, 8.3], [-3.55, -2.05, 10.1], [0.0, 2.05, 13.58], [-3.55, -2.05, 15.37], [0.0, 2.05, 17.17], [-3.55, -2.05, 20.7], [0.0, 2.05, 22.49], [-3.55, -2.05, 24.29], [-0.01, 2.03, 27.66], [-3.57, -1.81, 29.55], [-0.01, 2.02, 31.51], [-0.0, 4.09, 6.51], [-1.78, -1.02, 8.3], [-0.01, 4.09, 10.1], [-1.77, 5.12, 13.58], [0.0, 4.09, 15.37], [-1.77, 5.12, 17.17], [0.0, 4.09, 20.7], [-1.77, 5.12, 22.49], [0.0, 4.09, 24.29], [-1.78, 5.1, 27.67], [-0.23, 3.93, 29.55], [-1.78, 5.1, 31.53], [-1.77, 5.1, 45.36], [-0.89, 3.57, 43.22], [-2.66, 3.57, 41.96], [-1.78, 5.1, 40.69], [-0.89, 3.57, 38.53], [-1.78, 5.1, 36.38], [-2.66, 3.56, 35.11], [-0.9, 3.59, 33.88], [-1.77, 2.03, 45.36], [-0.89, 0.5, 43.22], [-2.66, 0.5, 41.96], [-1.78, 2.03, 40.69], [-0.89, 0.5, 38.53], [-1.77, 2.03, 36.36], [-2.67, 0.5, 35.12], [-0.9, 0.48, 33.89], [-4.43, 3.56, 45.36], [-3.55, 2.03, 43.22], [-0.0, 5.1, 41.96], [-4.44, 3.57, 40.69], [-3.55, 2.03, 38.53], [-4.44, 3.56, 36.36], [0.01, 5.1, 35.11], [-3.55, 2.03, 33.89], [-4.43, 0.49, 45.36], [-3.55, -1.04, 43.22], [-0.0, 2.03, 41.96], [-4.44, 0.5, 40.69], [-3.55, -1.04, 38.53], [-4.44, 0.49, 36.36], [-0.0, 2.03, 35.09], [-3.52, -1.03, 33.88]], "largest_force_eV_per_A": 0.026}, "run_times": ["structure search with the learned potential PET-MAD and D3 (68 atoms): 68 s on 16 vCPUs (Intel Xeon).", "r²SCAN+rVV10 potentials and edges of a bulk crystal in our DFT code (6 atoms): 4 s on 16 vCPUs (AMD EPYC).", "HSE06 band edges of a bulk crystal in our DFT code (6 atoms): 31 s on 16 vCPUs (Intel Xeon).", "r²SCAN+rVV10 relaxation of a slab in our DFT code, 5 runs (32 to 68 atoms): 33 to 1,248 s each on 16 vCPUs (AMD EPYC, Intel Xeon).", "r²SCAN+rVV10 single point of a slab in our DFT code, 5 runs (32 to 68 atoms): 50 to 238 s each on 16 vCPUs (Intel Xeon)."]}